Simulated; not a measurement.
{"title": "A molecule breaks one of a surface atom's bonds (the etchant: HCl; the proton's relay: H₂O; the surface: β-Si₃N₄(0001) with 6.0 NH₂ and 6.0 NH per nm²; the site: 1; the bond: to *N (a back bond); the atom's end groups: Cl₃; the atom's bonds to the solid: 1; the earlier steps: 2 × HCl)", "sort": "a molecule breaks one of a surface atom's bonds", "series": [{"series": "A molecule breaks one of a surface atom's bonds (the etchant: HCl; the surface: β-Si₃N₄(0001) with 6.0 NH₂ and 6.0 NH per nm²; the site: 1; the bond: to *N (a back bond); the atom's end groups: Cl₃; the atom's bonds to the solid: 1; the earlier steps: 2 × HCl)", "what_changes": "the proton's relay", "here": "H₂O"}, {"series": "A molecule breaks one of a surface atom's bonds (the etchant: HCl; the proton's relay: H₂O; the atom's end groups: Cl₃; the atom's bonds to the solid: 1; the earlier steps: 2 × HCl; the kind of bond: one to the solid)", "what_changes": "the surface and its site", "here": "β-Si₃N₄(0001) with 6.0 NH₂ and 6.0 NH per nm²; site 1; (*N)SiCl₃; bond to *N (a back bond)"}, {"series": "A molecule breaks one of a surface atom's bonds (the etchant: HCl; the proton's relay: H₂O; the surface: β-Si₃N₄(0001) with 6.0 NH₂ and 6.0 NH per nm²; the site: 1; the atom's end groups at first: Cl; the kind of bond: one to the solid; the earlier steps' gas: HCl)", "what_changes": "the number of earlier steps on that atom, and where an atom has unlike bonds the one that breaks", "here": "2, (*N)SiCl₃, bond to *N (a back bond)"}, {"series": "A molecule breaks one of a surface atom's bonds (the etchant: HX; the proton's relay: H₂O; the surface: β-Si₃N₄(0001) with 6.0 NH₂ and 6.0 NH per nm²; the site: 1; the bond: to *N (a back bond); the atom's end groups: X₃; the atom's bonds to the solid: 1; the earlier steps: 2 × HX)", "what_changes": "the halogen X", "here": "Cl"}], "method": "The structures were to be converged with r²SCAN+rVV10 on a slab, in VASP 6.6.1, after any search for them with a learned potential.", "no_result": "The potential found no product of an earlier step that holds together. ", "run_times": ["r²SCAN+rVV10 relaxation in VASP, with the learned potential PET-MAD choosing the steps (157 atoms): 665 s on 16 vCPUs (AMD EPYC).", "r²SCAN+rVV10 single point in VASP, after a rough start in RPBE (157 atoms): 310 s on 32 vCPUs (AMD EPYC).", "search for the lowest product with the learned potential PET-MAD and D3(BJ), 2 runs (159 atoms): 622 to 628 s each on 16 vCPUs (AMD EPYC)."]}